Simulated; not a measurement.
{"series": "On the (110) face of a rutile difluoride, a metal atom takes 2 CO", "what_changes": "the compound", "about": "These values are gathered from the members' own records, and the series may have further members that aren't given here. A pair of members is compared in the methods that have both. The methods disagree on it if two put it in opposite orders, each by more than any stated margin, and it's otherwise too close to tell if one is within that margin. Signs are counted likewise. A percentage is null where the mean size is within the margin. Agreement between methods doesn't show that they're right.", "quantities": [{"quantity": "the energy to take up the last ligand, in eV", "methods_and_checks": ["A model of a step in thermal atomic layer etching. Materials and reagents are varied systematically, so this pair needn't be a known or workable etch. Each value is the energy of its equation's right side less the left, so a large positive one is a very unfavourable step. What isn't in square brackets is a gas. Each gas is the one written molecule, though some would condense or form dimers, as those of Al and Ga do strongly. Plane-wave PAW DFT, with no zero-point terms. Learned potentials proposed the structures, r²SCAN+rVV10 converged them, and any other method is a single point on those. RPBE has no dispersion term, so can put a state that dispersion binds, as it does a large adsorbed molecule, far too high. This sort of step hasn't been checked against measurements on surfaces. With two or more ligands on the atom, one search alone can miss a far lower form. "], "members": [{"member": "MgF₂", "note": "[Mg with 1 CO] + CO → [Mg with 2 CO]. In r²SCAN+rVV10 the last CO's uptake costs energy. Only forms that hold it on this Mg atom were counted, so that state may be a forced one, whose energy includes the cost of opening the site, or a lower form was missed. The bonds that tie the atom to the surface fall from 5 to 4. By a learned potential, the surface with 2 CO on its Mg atom is metastable by about 2.1 eV.", "r²SCAN+rVV10": 1.62, "HSE06-D3(BJ)": 1.67, "rev-vdW-DF2": 1.56, "RPBE": 1.77, "ωB97M-V": 1.65}, {"member": "ZnF₂", "note": "[Zn with 1 CO] + CO → [Zn with 2 CO]. In r²SCAN+rVV10 the last CO's uptake costs energy. Only forms that hold it on this Zn atom were counted, so that state may be a forced one, whose energy includes the cost of opening the site, or a lower form was missed. The bonds that tie the atom to the surface fall from 5 to 4. By a learned potential, the surface with 2 CO on its Zn atom is metastable by about 1.4 eV.", "r²SCAN+rVV10": 0.9, "HSE06-D3(BJ)": 0.94, "rev-vdW-DF2": 0.75, "RPBE": 0.84, "ωB97M-V": 1.01}], "agreement": {"margin": 0.03, "all methods but RPBE": {"on_each_member's_sign": {"agree": 2, "disagree": 0}, "on_each_pair's_order": {"agree": 1, "disagree": 0}}, "all methods": {"on_each_member's_sign": {"agree": 2, "disagree": 0}, "on_each_pair's_order": {"agree": 1, "disagree": 0}}, "HSE06-D3(BJ) against r²SCAN+rVV10": {"on_each_member's_sign": {"agree": 2, "disagree": 0}, "on_each_pair's_order": {"agree": 1, "disagree": 0}, "mean_difference": 0.045, "mean_absolute_difference_as_percent_of_the_mean_size": 3.6, "mean_absolute_difference_in_changes_between_members_as_percent_of_their_mean_size": 1.4}, "rev-vdW-DF2 against r²SCAN+rVV10": {"on_each_member's_sign": {"agree": 2, "disagree": 0}, "on_each_pair's_order": {"agree": 1, "disagree": 0}, "mean_difference": -0.105, "mean_absolute_difference_as_percent_of_the_mean_size": 8.3, "mean_absolute_difference_in_changes_between_members_as_percent_of_their_mean_size": 12.5}, "ωB97M-V against r²SCAN+rVV10": {"on_each_member's_sign": {"agree": 2, "disagree": 0}, "on_each_pair's_order": {"agree": 1, "disagree": 0}, "mean_difference": 0.07, "mean_absolute_difference_as_percent_of_the_mean_size": 5.6, "mean_absolute_difference_in_changes_between_members_as_percent_of_their_mean_size": 11.1}, "RPBE against r²SCAN+rVV10": {"on_each_member's_sign": {"agree": 2, "disagree": 0}, "on_each_pair's_order": {"agree": 1, "disagree": 0}, "mean_difference": 0.045, "mean_absolute_difference_as_percent_of_the_mean_size": 8.3, "mean_absolute_difference_in_changes_between_members_as_percent_of_their_mean_size": 29.2}}}, {"quantity": "the energy for the atom to leave with its ligands, in eV", "methods_and_checks": ["A model of a step in thermal atomic layer etching. Materials and reagents are varied systematically, so this pair needn't be a known or workable etch. Each value is the energy of its equation's right side less the left, so a large positive one is a very unfavourable step. What isn't in square brackets is a gas. Each gas is the one written molecule, though some would condense or form dimers, as those of Al and Ga do strongly. Plane-wave PAW DFT, with no zero-point terms. Learned potentials proposed the structures, r²SCAN+rVV10 converged them, and any other method is a single point on those. RPBE has no dispersion term, so can put a state that dispersion binds, as it does a large adsorbed molecule, far too high. This sort of step hasn't been checked against measurements on surfaces. With two or more ligands on the atom, one search alone can miss a far lower form. "], "members": [{"member": "MgF₂", "note": "[Mg with 2 CO] → [vacancy] + MgF₂(CO)₂. In r²SCAN+rVV10 the last CO's uptake costs energy. Only forms that hold it on this Mg atom were counted, so that state may be a forced one, whose energy includes the cost of opening the site, or a lower form was missed. The bonds that tie the atom to the surface fall from 5 to 4. By a learned potential, the surface with 2 CO on its Mg atom is metastable by about 2.1 eV. In r²SCAN+rVV10 the vacancy can heal by 1.0 eV.", "r²SCAN+rVV10": 4.24, "HSE06-D3(BJ)": 3.97, "rev-vdW-DF2": 3.57, "RPBE": 2.21, "ωB97M-V": 4.04}, {"member": "ZnF₂", "note": "[Zn with 2 CO] → [vacancy] + ZnF₂(CO)₂. In r²SCAN+rVV10 the last CO's uptake costs energy. Only forms that hold it on this Zn atom were counted, so that state may be a forced one, whose energy includes the cost of opening the site, or a lower form was missed. The bonds that tie the atom to the surface fall from 5 to 4. By a learned potential, the surface with 2 CO on its Zn atom is metastable by about 1.4 eV. In r²SCAN+rVV10 the vacancy can heal by 0.7 eV.", "r²SCAN+rVV10": 3.22, "HSE06-D3(BJ)": 2.78, "rev-vdW-DF2": 2.52, "RPBE": 1.02, "ωB97M-V": 3.05}], "agreement": {"margin": 0.03, "all methods but RPBE": {"on_each_member's_sign": {"agree": 2, "disagree": 0}, "on_each_pair's_order": {"agree": 1, "disagree": 0}}, "all methods": {"on_each_member's_sign": {"agree": 2, "disagree": 0}, "on_each_pair's_order": {"agree": 1, "disagree": 0}}, "HSE06-D3(BJ) against r²SCAN+rVV10": {"on_each_member's_sign": {"agree": 2, "disagree": 0}, "on_each_pair's_order": {"agree": 1, "disagree": 0}, "mean_difference": -0.355, "mean_absolute_difference_as_percent_of_the_mean_size": 9.5, "mean_absolute_difference_in_changes_between_members_as_percent_of_their_mean_size": 16.7}, "rev-vdW-DF2 against r²SCAN+rVV10": {"on_each_member's_sign": {"agree": 2, "disagree": 0}, "on_each_pair's_order": {"agree": 1, "disagree": 0}, "mean_difference": -0.685, "mean_absolute_difference_as_percent_of_the_mean_size": 18.4, "mean_absolute_difference_in_changes_between_members_as_percent_of_their_mean_size": 2.9}, "ωB97M-V against r²SCAN+rVV10": {"on_each_member's_sign": {"agree": 2, "disagree": 0}, "on_each_pair's_order": {"agree": 1, "disagree": 0}, "mean_difference": -0.185, "mean_absolute_difference_as_percent_of_the_mean_size": 5.0, "mean_absolute_difference_in_changes_between_members_as_percent_of_their_mean_size": 2.9}, "RPBE against r²SCAN+rVV10": {"on_each_member's_sign": {"agree": 2, "disagree": 0}, "on_each_pair's_order": {"agree": 1, "disagree": 0}, "mean_difference": -2.12, "mean_absolute_difference_as_percent_of_the_mean_size": 56.7, "mean_absolute_difference_in_changes_between_members_as_percent_of_their_mean_size": 16.7}}}, {"quantity": "the energy of the whole removal from this site, in eV", "methods_and_checks": ["A model of a step in thermal atomic layer etching. Materials and reagents are varied systematically, so this pair needn't be a known or workable etch. Each value is the energy of its equation's right side less the left, so a large positive one is a very unfavourable step. What isn't in square brackets is a gas. Each gas is the one written molecule, though some would condense or form dimers, as those of Al and Ga do strongly. Plane-wave PAW DFT, with no zero-point terms. Learned potentials proposed the structures, r²SCAN+rVV10 converged them, and any other method is a single point on those. RPBE has no dispersion term, so can put a state that dispersion binds, as it does a large adsorbed molecule, far too high. This sort of step hasn't been checked against measurements on surfaces. With two or more ligands on the atom, one search alone can miss a far lower form. "], "members": [{"member": "MgF₂", "note": "[surface] + 2 CO → [vacancy] + MgF₂(CO)₂. In r²SCAN+rVV10 the vacancy can heal by 1.0 eV.", "r²SCAN+rVV10": 5.29, "HSE06-D3(BJ)": 5.1, "rev-vdW-DF2": 4.64, "RPBE": 3.77, "ωB97M-V": 5.18}, {"member": "ZnF₂", "note": "[surface] + 2 CO → [vacancy] + ZnF₂(CO)₂. In r²SCAN+rVV10 the vacancy can heal by 0.7 eV.", "r²SCAN+rVV10": 3.44, "HSE06-D3(BJ)": 3.16, "rev-vdW-DF2": 2.71, "RPBE": 1.7, "ωB97M-V": 3.49}], "agreement": {"margin": 0.03, "all methods but RPBE": {"on_each_member's_sign": {"agree": 2, "disagree": 0}, "on_each_pair's_order": {"agree": 1, "disagree": 0}}, "all methods": {"on_each_member's_sign": {"agree": 2, "disagree": 0}, "on_each_pair's_order": {"agree": 1, "disagree": 0}}, "HSE06-D3(BJ) against r²SCAN+rVV10": {"on_each_member's_sign": {"agree": 2, "disagree": 0}, "on_each_pair's_order": {"agree": 1, "disagree": 0}, "mean_difference": -0.235, "mean_absolute_difference_as_percent_of_the_mean_size": 5.4, "mean_absolute_difference_in_changes_between_members_as_percent_of_their_mean_size": 4.9}, "rev-vdW-DF2 against r²SCAN+rVV10": {"on_each_member's_sign": {"agree": 2, "disagree": 0}, "on_each_pair's_order": {"agree": 1, "disagree": 0}, "mean_difference": -0.69, "mean_absolute_difference_as_percent_of_the_mean_size": 15.8, "mean_absolute_difference_in_changes_between_members_as_percent_of_their_mean_size": 4.3}, "ωB97M-V against r²SCAN+rVV10": {"on_each_member's_sign": {"agree": 2, "disagree": 0}, "on_each_pair's_order": {"agree": 1, "disagree": 0}, "mean_difference": -0.03, "mean_absolute_difference_as_percent_of_the_mean_size": 1.8, "mean_absolute_difference_in_changes_between_members_as_percent_of_their_mean_size": 8.6}, "RPBE against r²SCAN+rVV10": {"on_each_member's_sign": {"agree": 2, "disagree": 0}, "on_each_pair's_order": {"agree": 1, "disagree": 0}, "mean_difference": -1.63, "mean_absolute_difference_as_percent_of_the_mean_size": 37.3, "mean_absolute_difference_in_changes_between_members_as_percent_of_their_mean_size": 11.9}}}, {"quantity": "the energy of the whole removal from the bulk crystal, in eV", "methods_and_checks": ["A model of a step in thermal atomic layer etching. Materials and reagents are varied systematically, so this pair needn't be a known or workable etch. Each value is the energy of its equation's right side less the left, so a large positive one is a very unfavourable step. What isn't in square brackets is a gas. Each gas is the one written molecule, though some would condense or form dimers, as those of Al and Ga do strongly. Plane-wave PAW DFT, with no zero-point terms. Learned potentials proposed the structures, r²SCAN+rVV10 converged them, and any other method is a single point on those. RPBE has no dispersion term, so can put a state that dispersion binds, as it does a large adsorbed molecule, far too high. This sort of step hasn't been checked against measurements on surfaces. With two or more ligands on the atom, one search alone can miss a far lower form. "], "members": [{"member": "MgF₂", "note": "[Mg's share of the crystal] + 2 CO → MgF₂(CO)₂.", "r²SCAN+rVV10": 3.46, "HSE06-D3(BJ)": 3.39, "rev-vdW-DF2": 3.03, "RPBE": 2.44, "ωB97M-V": 3.41}, {"member": "ZnF₂", "note": "[Zn's share of the crystal] + 2 CO → ZnF₂(CO)₂.", "r²SCAN+rVV10": 2.27, "HSE06-D3(BJ)": 2.15, "rev-vdW-DF2": 1.79, "RPBE": 1.15, "ωB97M-V": 2.37}], "agreement": {"margin": 0.03, "all methods but RPBE": {"on_each_member's_sign": {"agree": 2, "disagree": 0}, "on_each_pair's_order": {"agree": 1, "disagree": 0}}, "all methods": {"on_each_member's_sign": {"agree": 2, "disagree": 0}, "on_each_pair's_order": {"agree": 1, "disagree": 0}}, "HSE06-D3(BJ) against r²SCAN+rVV10": {"on_each_member's_sign": {"agree": 2, "disagree": 0}, "on_each_pair's_order": {"agree": 1, "disagree": 0}, "mean_difference": -0.095, "mean_absolute_difference_as_percent_of_the_mean_size": 3.3, "mean_absolute_difference_in_changes_between_members_as_percent_of_their_mean_size": 4.2}, "rev-vdW-DF2 against r²SCAN+rVV10": {"on_each_member's_sign": {"agree": 2, "disagree": 0}, "on_each_pair's_order": {"agree": 1, "disagree": 0}, "mean_difference": -0.455, "mean_absolute_difference_as_percent_of_the_mean_size": 15.9, "mean_absolute_difference_in_changes_between_members_as_percent_of_their_mean_size": 4.2}, "ωB97M-V against r²SCAN+rVV10": {"on_each_member's_sign": {"agree": 2, "disagree": 0}, "on_each_pair's_order": {"agree": 1, "disagree": 0}, "mean_difference": 0.025, "mean_absolute_difference_as_percent_of_the_mean_size": 2.6, "mean_absolute_difference_in_changes_between_members_as_percent_of_their_mean_size": 12.6}, "RPBE against r²SCAN+rVV10": {"on_each_member's_sign": {"agree": 2, "disagree": 0}, "on_each_pair's_order": {"agree": 1, "disagree": 0}, "mean_difference": -1.07, "mean_absolute_difference_as_percent_of_the_mean_size": 37.3, "mean_absolute_difference_in_changes_between_members_as_percent_of_their_mean_size": 8.4}}}]}